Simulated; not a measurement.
{"material": "Imma SiB₃(110) on I4/mmm Ca₄P₂O(110)", "family": "junctions of semiconductors and insulators", "design": {"substrate": "Ca4P2O", "film": "SiB3", "fit": 1}, "method": "One abrupt interface between two stoichiometric slabs in vacuum, at 0 K, with the film strained to the substrate. Indices are on the axes of each space group's standard setting. Each crystal was relaxed beforehand in r²SCAN+rVV10 in VASP. The learned potential PET-MAD ranked its faces and endings, and with D3 chose the arrangement, and but for magnetic metals and some other magnets set the film's thinning and inner displacements and each slab's far face, which DFT holds as they are. r²SCAN+rVV10 in our DFT code (PAW, 480 eV, dipole correction) relaxed up to 6 Å on each side of the interface, and the same atoms of each slab alone, for up to three pairs of endings. The values are those of the pair with the highest work of separation less the cost of its two cuts, which is the potential's less what the bare slabs gain in DFT. Band edges are those of the unstrained bulk crystals in HSE06, plus any spin–orbit shift from r²SCAN in VASP, lined up by the atoms' potentials in each slab's middle, and followed to the interface along any field there.", "check_against_measurements": {"summary": "The valence offsets were compared with published measurements on 103 pairs, whatever face was measured, and the conduction offsets on 40, many of them derived from measured gaps. They were 0.91 and 0.93 eV off (root mean square). Half of the valence offsets were within 0.38 eV, but 19 missed by over 1 eV, and the worst by 3.9 eV. Sorted afterwards, those with a face that is said to be made neutral by a partly filled plane, or with a warning of a field, did no better than predicting no change, and those with a gap of over 6 eV were about 1.2 eV off. The work and the dipole are unchecked. About a fifth of the library was added after this comparison: most of its magnets, ordered alloys and semimetals, every crystal of over 24 atoms, and those with Pr, Nd or a noble gas.", "properties": {"valence offset": {"bar": "missed, with a mean error in a change of 0.92 eV, against a bar of 0.35 and 1.76 for predicting no change", "least_change_taken_as_resolved": "0.95 eV"}, "conduction offset": {"bar": "missed, with a mean error in a change of 0.70 eV, against a bar of 0.35 and 1.42 for predicting no change", "least_change_taken_as_resolved": "0.95 eV"}}}, "known_limit": "Our DFT code often warns that a k-mesh, which is shifted off Γ, lacks the crystal's symmetry. For 107 bulk crystals with that warning, the HSE06 gaps were within 0.1 eV of VASP's. Its effect on the slabs is untested.", "warnings": ["Only those faces of SiB₃ that have small cells were tried, so it may have one of lower energy.", "Nothing tests how far the two crystals would react in time, or whether this interface could be grown. Other faces, endings or oxygen contents can give very different values."], "caution": "Some of these results are doubtful; see the notes after them.", "substrate": {"formula": "Ca4P2O", "space_group": "I4/mmm", "lattice_lengths_A": [4.483, 4.483, 15.008], "face": "(110)", "cells_in_the_ending": 1, "outer_planes_before_relaxing": "Ca, Ca₂P₂O at 1.6 Å (the cut goes through a plane of Ca₂, and leaves it partly filled, with Ca)", "on_the_relaxed_bare_face": "each element's outermost atom lies at a depth of 0.0 Å for Ca, 1.2 Å for O and 1.4 Å for P", "hse06_gap_eV": 2.04, "r2scan_rvv10_gap_without_spin_orbit_coupling_eV": 1.58, "spin_orbit_coupling_included": false, "bare_ionisation_energy_eV": 2.66, "bare_electron_affinity_eV": 0.63}, "film": {"formula": "SiB3", "space_group": "Imma", "lattice_lengths_A": [8.352, 12.542, 6.2], "face": "(110)", "cells_in_the_ending": 1, "outer_planes_before_relaxing": "B, SiB₂ at 0.4 Å, B₂ at 1.1 Å, Si₂B₂ at 1.6 Å", "on_the_relaxed_bare_face": "each element's outermost atom lies at a depth of 0.0 Å for B and 0.7 Å for Si", "note": "The lattice lengths are the unstrained crystal's, and the bare levels the strained film's.", "hse06_gap_eV": 2.19, "r2scan_rvv10_gap_without_spin_orbit_coupling_eV": 1.53, "spin_orbit_coupling_included": false, "bare_ionisation_energy_eV": 5.56, "bare_electron_affinity_eV": 3.37}, "fit": "1 cell of SiB₃(110) on 1 of Ca₄P₂O(110), with [001] along [1-10], in 47.6 Å² and 154 atoms; the film is strained by +2.3% and −0.4% in the plane and −0.3% along its normal", "values": {"valence_offset_eV": -0.49, "conduction_offset_eV": -0.34, "work_of_separation_J_per_m2": 1.68, "shortest_distance_across_A": 1.45, "interface_dipole_eV": 2.4, "alignment": "staggered (type II), with the lower conduction edge in SiB₃ and the higher valence edge in Ca₄P₂O"}, "standard_errors": {}, "definitions": {"valence_offset_eV": "The film's valence edge less the substrate's.", "conduction_offset_eV": "The film's conduction edge less the substrate's.", "work_of_separation_J_per_m2": "The energy to part the interface into two relaxed slabs, with the film still strained.", "shortest_distance_across_A": "The shortest distance between an atom of the substrate and one of the film.", "interface_dipole_eV": "How far joining raises the film's levels against the substrate's, from where a common vacuum level puts them."}, "search": ["the learned potential PET-MAD, with D3's dispersion, relaxed 32 placings, and has a work of separation of 2.01 J/m² for this one", "Ca₄P₂O ends, before relaxing and in one cell of its face, in Ca, Ca₂P₂O at 1.6 Å (the cut goes through a plane of Ca₂, and leaves it partly filled, with Ca)", "SiB₃ ends, before relaxing and in one cell of its face, in B, SiB₂ at 0.4 Å, B₂ at 1.1 Å, Si₂B₂ at 1.6 Å"], "other_endings": [], "bonding": "shortest distance across 1.45 Å (B–O, the film's atom first); contacts within 1.17 times their covalent radii and 0.7 Å of both atoms' shortest: B–O 2.1 per nm² at 1.45 Å, Si–P 2.1 per nm² at 2.26 Å, B–Ca 16.8 per nm² at 2.38–2.95 Å, Si–Ca 6.3 per nm² at 2.66–3.07 Å", "structure": {"cell_A": [[6.34, 0.0, 0.0], [-3.17, 7.504, 0.0], [0.0, 0.0, 56.0]], "symbols": "Ca Ca Ca P P O Ca Ca Ca Ca P P O Ca Ca Ca Ca P P O Ca Ca Ca Ca P P O Ca Ca Ca Ca P P O Ca Ca Ca Ca P P O Ca B B B Si B B Si B B Si B B Si B B B B B B Si B B Si B B Si B B Si B B B B B B Si B B Si B B Si B B Si B B B B B B Si B B Si B B Si B B Si B B B B B B Si B B Si B B Si B B Si B B B B B B Si B B Si B B Si B B Si B B B B B B Si B B Si B B Si B B Si B B B", "substrate_atoms": 42, "positions_from_the_learned_potential_A": [[-2.0, 7.5, 6.98], [3.24, 2.55, 8.49], [0.07, 4.96, 8.49], [3.29, 5.37, 8.44], [0.12, 2.13, 8.43], [-0.14, 7.5, 8.18], [1.72, 7.5, 9.6], [-1.47, 7.5, 9.99], [-0.02, 2.57, 11.46], [3.15, 4.93, 11.47], [0.04, 5.45, 11.46], [3.21, 2.05, 11.46], [6.33, 0.0, 11.42], [1.58, 0.0, 13.0], [4.75, 0.0, 13.0], [3.17, 2.6, 14.59], [0.0, 4.9, 14.59], [3.17, 5.46, 14.59], [-0.0, 2.04, 14.59], [3.17, 0.0, 14.59], [4.75, 0.0, 16.17], [1.58, 0.0, 16.17], [-0.0, 2.6, 17.76], [3.17, 4.9, 17.76], [-0.0, 5.46, 17.76], [3.17, 2.04, 17.76], [0.0, 0.0, 17.76], [1.58, 0.0, 19.34], [4.75, 0.0, 19.34], [3.14, 2.55, 20.77], [-0.01, 4.95, 20.82], [3.17, 5.42, 20.87], [-0.02, 2.08, 21.04], [3.18, 0.02, 20.93], [1.65, 7.49, 22.5], [1.55, 0.02, 22.51], [0.52, 3.04, 24.34], [3.66, 4.55, 23.78], [-0.14, 5.63, 23.81], [3.09, 1.87, 23.88], [3.25, 6.72, 24.14], [1.63, 6.38, 25.51], [-1.53, 5.64, 49.02], [-0.7, 7.01, 48.78], [-2.31, 7.05, 48.78], [1.66, 4.54, 48.45], [-0.04, 5.52, 48.19], [3.33, 5.59, 48.16], [4.38, 2.64, 47.55], [-1.52, 4.59, 47.65], [1.69, 0.57, 47.67], [2.08, 2.52, 47.5], [-0.02, 7.09, 47.2], [-2.94, 7.16, 47.17], [4.86, 0.53, 46.74], [-0.52, 5.54, 46.46], [3.84, 5.58, 46.43], [-1.48, 7.05, 46.14], [1.68, 3.4, 45.69], [0.67, 4.86, 45.39], [2.64, 4.91, 45.36], [4.82, 2.46, 45.16], [0.24, 3.29, 44.68], [3.08, 3.37, 44.61], [2.07, 0.39, 44.31], [1.67, 2.39, 44.17], [1.62, 5.78, 44.16], [4.4, 0.27, 44.05], [0.2, 4.8, 43.68], [3.04, 4.87, 43.63], [-1.54, 5.67, 43.08], [0.66, 3.25, 42.96], [2.62, 3.3, 42.93], [1.62, 4.75, 42.61], [4.79, 1.12, 42.25], [-0.55, 2.57, 41.93], [3.83, 2.62, 41.9], [1.63, 0.2, 41.77], [-0.13, 0.99, 41.22], [3.37, 1.07, 41.18], [1.22, 5.61, 40.82], [4.78, 0.1, 40.71], [4.84, 3.46, 40.69], [-1.11, 5.45, 40.58], [-0.09, 2.49, 40.22], [3.4, 2.57, 40.17], [1.65, 3.36, 39.62], [5.79, 0.94, 39.49], [3.83, 0.99, 39.47], [4.83, 2.45, 39.14], [-1.51, 6.32, 38.79], [0.66, 0.26, 38.46], [2.62, 0.31, 38.43], [1.65, 5.4, 38.31], [3.41, 6.19, 37.76], [-0.09, 6.27, 37.71], [-1.11, 3.31, 37.35], [-1.5, 5.3, 37.25], [1.61, 1.15, 37.22], [1.22, 3.15, 37.11], [0.2, 0.19, 36.75], [3.04, 0.26, 36.7], [4.8, 1.06, 36.15], [-2.51, 6.14, 36.03], [-0.55, 6.19, 36.0], [1.62, 0.14, 35.68], [1.62, 4.01, 35.32], [2.62, 5.46, 35.0], [0.66, 5.51, 34.97], [4.8, 3.1, 34.84], [3.04, 3.89, 34.29], [0.2, 3.97, 34.24], [1.22, 1.0, 33.88], [1.61, 2.99, 33.78], [1.67, 6.35, 33.75], [5.23, 0.84, 33.65], [3.08, 5.38, 33.28], [0.23, 5.46, 33.24], [-1.52, 6.26, 32.69], [2.62, 3.84, 32.56], [0.66, 3.89, 32.53], [1.66, 5.34, 32.21], [4.83, 1.71, 31.85], [3.83, 3.16, 31.53], [-0.55, 3.21, 31.5], [1.65, 0.79, 31.37], [3.41, 1.58, 30.82], [-0.09, 1.67, 30.76], [2.08, 6.23, 30.45], [4.84, 0.7, 30.31], [-1.57, 4.07, 30.29], [-1.96, 6.06, 30.14], [3.37, 3.08, 29.85], [-0.15, 3.17, 29.78], [1.64, 3.9, 29.28], [3.81, 1.54, 29.1], [-0.57, 1.61, 29.04], [4.75, 3.08, 28.76], [-1.64, 6.9, 28.3], [2.58, 0.84, 28.08], [0.63, 0.96, 27.98], [1.56, 6.01, 28.09], [-0.19, 6.75, 27.33], [3.3, 6.95, 27.24], [4.37, 3.92, 26.97], [-1.66, 5.92, 26.74], [1.68, 1.83, 26.84], [2.04, 3.85, 26.84], [3.12, 0.77, 26.43], [0.22, 1.01, 26.22], [4.65, 1.89, 25.79], [-0.73, 6.78, 25.53], [-2.38, 7.07, 25.37], [1.86, 0.95, 25.29]], "relaxed_positions_A": [[-2.0, 7.5, 6.98], [3.24, 2.55, 8.49], [0.07, 4.96, 8.49], [3.29, 5.37, 8.44], [0.12, 2.13, 8.43], [-0.14, 7.5, 8.18], [1.72, 7.5, 9.6], [-1.47, 7.5, 9.99], [-0.02, 2.57, 11.46], [3.15, 4.93, 11.47], [0.04, 5.45, 11.46], [3.21, 2.05, 11.46], [6.33, 0.0, 11.42], [1.58, 0.0, 13.0], [4.75, 0.0, 13.0], [3.17, 2.6, 14.59], [0.0, 4.9, 14.59], [3.17, 5.46, 14.59], [0.0, 2.04, 14.59], [3.17, 0.0, 14.59], [4.75, 0.0, 16.17], [1.58, 0.0, 16.17], [0.0, 2.6, 17.76], [3.17, 4.9, 17.76], [0.0, 5.46, 17.76], [3.17, 2.04, 17.76], [0.0, 0.0, 17.76], [1.58, 0.0, 19.34], [4.75, 0.0, 19.34], [3.25, 2.53, 20.76], [-0.07, 4.95, 20.82], [3.18, 5.4, 20.81], [0.15, 2.05, 20.89], [3.21, 0.01, 20.95], [1.78, 7.34, 22.41], [1.73, 0.26, 22.77], [0.28, 2.91, 24.13], [3.47, 4.63, 23.67], [-0.3, 5.6, 23.87], [3.9, 2.0, 23.67], [3.06, 6.69, 24.28], [1.33, 6.61, 25.53], [-1.81, 5.68, 49.17], [-0.97, 7.05, 48.93], [-2.59, 7.09, 48.93], [1.38, 4.58, 48.6], [-0.32, 5.56, 48.34], [3.05, 5.63, 48.31], [4.11, 2.68, 47.7], [-1.79, 4.63, 47.8], [1.41, 0.61, 47.82], [1.8, 2.56, 47.65], [-0.29, 7.14, 47.36], [-3.22, 7.2, 47.32], [4.58, 0.58, 46.89], [-0.8, 5.58, 46.61], [3.56, 5.62, 46.58], [-1.75, 7.09, 46.29], [1.41, 3.44, 45.84], [0.39, 4.91, 45.54], [2.36, 4.96, 45.51], [4.54, 2.5, 45.31], [-0.03, 3.33, 44.83], [2.81, 3.41, 44.77], [1.8, 0.44, 44.46], [1.39, 2.43, 44.32], [1.34, 5.82, 44.31], [4.12, 0.31, 44.21], [-0.08, 4.84, 43.83], [2.77, 4.92, 43.79], [-1.82, 5.71, 43.23], [0.39, 3.29, 43.11], [2.34, 3.34, 43.08], [1.34, 4.79, 42.76], [4.51, 1.16, 42.4], [-0.82, 2.61, 42.08], [3.56, 2.66, 42.05], [1.35, 0.25, 41.92], [-0.4, 1.04, 41.37], [3.09, 1.12, 41.33], [0.94, 5.66, 40.97], [4.51, 0.14, 40.86], [4.56, 3.5, 40.84], [-1.38, 5.5, 40.73], [-0.36, 2.53, 40.37], [3.13, 2.61, 40.32], [1.38, 3.41, 39.77], [5.51, 0.99, 39.64], [3.55, 1.04, 39.62], [4.56, 2.49, 39.3], [-1.78, 6.36, 38.94], [0.38, 0.31, 38.62], [2.34, 0.36, 38.59], [1.38, 5.44, 38.46], [3.13, 6.24, 37.91], [-0.36, 6.32, 37.86], [-1.38, 3.35, 37.5], [-1.78, 5.34, 37.4], [1.34, 1.2, 37.37], [0.94, 3.19, 37.26], [-0.08, 0.23, 36.9], [2.77, 0.31, 36.85], [4.52, 1.1, 36.3], [-2.78, 6.19, 36.18], [-0.83, 6.24, 36.15], [1.34, 0.18, 35.83], [1.34, 4.05, 35.47], [2.35, 5.5, 35.15], [0.39, 5.55, 35.12], [4.52, 3.14, 34.99], [2.77, 3.93, 34.44], [-0.08, 4.01, 34.4], [0.94, 1.05, 34.04], [1.34, 3.04, 33.93], [1.39, 6.4, 33.91], [4.96, 0.89, 33.8], [2.8, 5.43, 33.43], [-0.04, 5.51, 33.39], [-1.79, 6.3, 32.84], [2.34, 3.88, 32.71], [0.38, 3.93, 32.69], [1.39, 5.38, 32.36], [4.56, 1.75, 32.0], [3.55, 3.2, 31.68], [-0.83, 3.25, 31.65], [1.38, 0.83, 31.52], [3.13, 1.63, 30.98], [-0.37, 1.7, 30.91], [1.77, 6.25, 30.57], [4.55, 0.73, 30.45], [-1.84, 4.11, 30.45], [-2.25, 6.1, 30.27], [3.09, 3.13, 30.0], [-0.42, 3.21, 29.93], [1.36, 3.93, 29.37], [3.53, 1.6, 29.24], [-0.86, 1.65, 29.19], [4.48, 3.14, 28.91], [-1.9, 6.97, 28.43], [2.31, 0.92, 28.18], [0.33, 0.99, 28.11], [1.29, 6.0, 28.12], [-0.46, 6.85, 27.42], [3.02, 6.96, 27.37], [4.11, 3.97, 27.11], [-1.91, 5.96, 26.87], [1.37, 1.88, 26.94], [1.76, 3.92, 26.93], [2.79, 0.89, 26.5], [-0.09, 1.02, 26.38], [4.41, 1.98, 25.88], [-1.03, 6.91, 25.65], [-2.67, 7.07, 25.53], [1.43, 0.99, 25.4]], "largest_force_eV_per_A": 0.049}, "notes_on_the_results": {"warnings": ["Ca₄P₂O's bare levels, and so the dipole, are those of its partly filled plane, and may be far from a real surface's. So may the line-up, where the crystals hardly bond."]}, "run_times": ["structure search with the learned potential PET-MAD and D3 (154 atoms): 481 s on 16 vCPUs (AMD EPYC).", "r²SCAN+rVV10 potentials and edges of a bulk crystal in our DFT code, 2 runs (7 to 32 atoms): 5 to 14 s each on 16 vCPUs (AMD EPYC).", "HSE06 band edges of a bulk crystal in our DFT code, 2 runs (7 to 32 atoms): 6 to 16 s each on 16 vCPUs (AMD EPYC, Intel Xeon).", "r²SCAN+rVV10 relaxation of a slab in our DFT code (154 atoms): 2,350 s on 16 vCPUs (Intel Xeon).", "r²SCAN+rVV10 single point of a slab in our DFT code, 3 runs (42 to 154 atoms): 37 to 155 s each on 16 vCPUs (Intel Xeon).", "r²SCAN+rVV10 relaxation of a slab in our DFT code, 2 runs (42 to 112 atoms): 68 to 216 s each on 16 vCPUs (Intel Xeon)."]}